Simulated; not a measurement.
{"material": "P-31m SrSb₂O₆(11-20) on Pnma GeS(100)", "family": "junctions of semiconductors and insulators", "design": {"substrate": "GeS", "film": "SrSb2O6", "fit": 1}, "method": "One abrupt interface between two stoichiometric slabs in vacuum, at 0 K, with the film strained to the substrate. Indices are on the axes of each space group's standard setting. Each crystal was relaxed beforehand in r²SCAN+rVV10 in VASP. The learned potential PET-MAD ranked its faces and endings, and with D3 chose the arrangement, and but for magnetic metals and some other magnets set the film's thinning and inner displacements and each slab's far face, which DFT holds as they are. r²SCAN+rVV10 in our DFT code (PAW, 480 eV, dipole correction) relaxed up to 6 Å on each side of the interface, and the same atoms of each slab alone, for up to three pairs of endings. The values are those of the pair with the highest work of separation less the cost of its two cuts, which is the potential's less what the bare slabs gain in DFT. Band edges are those of the unstrained bulk crystals in HSE06, plus any spin–orbit shift from r²SCAN in VASP, lined up by the atoms' potentials in each slab's middle, and followed to the interface along any field there.", "check_against_measurements": {"summary": "The valence offsets were compared with published measurements on 103 pairs, whatever face was measured, and the conduction offsets on 40, many of them derived from measured gaps. They were 0.91 and 0.93 eV off (root mean square). Half of the valence offsets were within 0.38 eV, but 19 missed by over 1 eV, and the worst by 3.9 eV. Sorted afterwards, those with a face that is said to be made neutral by a partly filled plane, or with a warning of a field, did no better than predicting no change, and those with a gap of over 6 eV were about 1.2 eV off. The work and the dipole are unchecked. About a fifth of the library was added after this comparison: most of its magnets, ordered alloys and semimetals, every crystal of over 24 atoms, and those with Pr, Nd or a noble gas.", "properties": {"valence offset": {"bar": "missed, with a mean error in a change of 0.92 eV, against a bar of 0.35 and 1.76 for predicting no change", "least_change_taken_as_resolved": "0.95 eV"}, "conduction offset": {"bar": "missed, with a mean error in a change of 0.70 eV, against a bar of 0.35 and 1.42 for predicting no change", "least_change_taken_as_resolved": "0.95 eV"}}}, "warnings": ["Nothing tests how far the two crystals would react in time, or whether this interface could be grown. Other faces, endings or oxygen contents can give very different values."], "caution": "Some of these results are doubtful; see the notes after them.", "substrate": {"formula": "GeS", "space_group": "Pnma", "lattice_lengths_A": [10.519, 3.602, 4.409], "face": "(100)", "cells_in_the_ending": 1, "outer_planes_before_relaxing": "GeS, GeS at 2.5 Å", "on_the_relaxed_bare_face": "each element's outermost atom lies at a depth of 0.0 Å for Ge and 0.3 Å for S", "hse06_gap_eV": 1.69, "r2scan_rvv10_gap_without_spin_orbit_coupling_eV": 1.3, "spin_orbit_coupling_included": true, "bare_ionisation_energy_eV": 5.16, "bare_electron_affinity_eV": 3.47}, "film": {"formula": "SrSb2O6", "space_group": "P-31m", "lattice_lengths_A": [5.286, 5.286, 5.347], "face": "(11-20)", "cells_in_the_ending": 1, "outer_planes_before_relaxing": "O₂, O at 0.3 Å, SrSb₂ at 1.0 Å, O at 1.6 Å", "on_the_relaxed_bare_face": "each element's outermost atom lies at a depth of 0.0 Å for O, 1.0 Å for Sb and 1.1 Å for Sr", "note": "The lattice lengths are the unstrained crystal's, and the bare levels the strained film's.", "hse06_gap_eV": 4.86, "r2scan_rvv10_gap_without_spin_orbit_coupling_eV": 3.7, "spin_orbit_coupling_included": true, "bare_ionisation_energy_eV": 8.9, "bare_electron_affinity_eV": 4.04}, "fit": "2 cells of SrSb₂O₆(11-20) on 6 of GeS(100), with [1-100] along [001], in 95.3 Å² and 246 atoms; the film is strained by +1.0% and −3.7% in the plane and +1.5% along its normal", "values": {"valence_offset_eV": -3.45, "conduction_offset_eV": -0.28, "work_of_separation_J_per_m2": 0.6, "shortest_distance_across_A": 1.7, "interface_dipole_eV": 0.29, "alignment": "staggered (type II), with the lower conduction edge in SrSb₂O₆ and the higher valence edge in GeS"}, "standard_errors": {}, "definitions": {"valence_offset_eV": "The film's valence edge less the substrate's.", "conduction_offset_eV": "The film's conduction edge less the substrate's.", "work_of_separation_J_per_m2": "The energy to part the interface into two relaxed slabs, with the film still strained.", "shortest_distance_across_A": "The shortest distance between an atom of the substrate and one of the film.", "interface_dipole_eV": "How far joining raises the film's levels against the substrate's, from where a common vacuum level puts them."}, "search": ["the learned potential PET-MAD, with D3's dispersion, relaxed 32 placings, and has a work of separation of 0.62 J/m² for this one", "GeS ends, before relaxing and in one cell of its face, in GeS, GeS at 2.5 Å", "SrSb₂O₆ ends, before relaxing and in one cell of its face, in O₂, O at 0.3 Å, SrSb₂ at 1.0 Å, O at 1.6 Å"], "other_endings": [], "bonding": "shortest distance across 1.70 Å (O–Ge, the film's atom first); contacts within 1.17 times their covalent radii and 0.7 Å of both atoms' shortest: O–Ge 3.1 per nm² at 1.70–2.10 Å", "structure": {"cell_A": [[0.0, 8.819, 0.0], [-10.806, 0.0, 0.0], [0.0, 0.0, 57.6]], "symbols": "Ge S S Ge Ge S S Ge Ge S S Ge Ge S S Ge Ge S S Ge Ge S S Ge Ge S S Ge Ge S S Ge Ge S S Ge Ge S S Ge Ge S S Ge Ge S S Ge Ge S S Ge Ge S S Ge Ge S S Ge Ge S S Ge Ge S S Ge Ge S S Ge Ge S S Ge Ge S S Ge Ge S S Ge Ge S S Ge Ge S S Ge Ge S S Ge Ge S S Ge Ge S S Ge Ge S S Ge Ge S S Ge Ge S S Ge Ge S S Ge O O O Sr Sb Sb O O O O O O Sr Sb Sb O O O O O O Sr Sb Sb O O O O O O Sr Sb Sb O O O O O O Sr Sb Sb O O O O O O Sr Sb Sb O O O O O O Sr Sb Sb O O O O O O Sr Sb Sb O O O O O O Sr Sb Sb O O O O O O Sr Sb Sb O O O O O O Sr Sb Sb O O O O O O Sr Sb Sb O O O O O O Sr Sb Sb O O O O O O Sr Sb Sb O O O", "substrate_atoms": 120, "positions_from_the_learned_potential_A": [[-4.5, 2.65, 6.63], [-6.3, 4.25, 6.94], [-4.5, 2.06, 8.97], [-6.3, 0.46, 9.27], [-4.5, 3.83, 11.99], [-6.3, 2.24, 12.29], [-4.5, 0.03, 14.36], [-6.3, 1.63, 14.65], [-4.5, 2.78, 17.25], [-6.3, 4.38, 17.55], [-4.5, 2.17, 19.61], [-6.3, 0.58, 19.91], [-4.5, 3.83, 22.51], [-6.3, 2.24, 22.8], [-4.5, 0.03, 24.87], [-6.3, 1.63, 25.17], [-4.44, 2.82, 27.91], [-6.32, 4.41, 28.18], [-4.52, 2.18, 30.24], [-6.29, 0.6, 30.47], [-4.5, 7.06, 6.63], [-6.3, 8.66, 6.94], [-4.5, 6.47, 8.97], [-6.3, 4.87, 9.27], [-4.5, 8.24, 11.99], [-6.3, 6.64, 12.29], [-4.5, 4.44, 14.36], [-6.3, 6.03, 14.65], [-4.5, 7.19, 17.25], [-6.3, 8.79, 17.55], [-4.5, 6.58, 19.61], [-6.3, 4.99, 19.91], [-4.5, 8.24, 22.51], [-6.3, 6.64, 22.8], [-4.5, 4.44, 24.87], [-6.3, 6.03, 25.17], [-4.48, 7.2, 27.78], [-6.32, 8.81, 28.13], [-4.54, 6.69, 30.19], [-6.29, 5.05, 30.48], [-0.9, 2.65, 6.63], [-2.7, 4.25, 6.94], [-0.9, 2.06, 8.97], [-2.7, 0.46, 9.27], [-0.9, 3.83, 11.99], [-2.7, 2.24, 12.29], [-0.9, 0.03, 14.36], [-2.7, 1.63, 14.65], [-0.9, 2.78, 17.25], [-2.7, 4.38, 17.55], [-0.9, 2.17, 19.61], [-2.7, 0.58, 19.91], [-0.9, 3.83, 22.51], [-2.7, 2.24, 22.8], [-0.9, 0.03, 24.87], [-2.7, 1.63, 25.17], [-0.94, 2.87, 27.89], [-2.69, 4.45, 28.12], [-1.02, 2.23, 30.47], [-2.79, 0.39, 30.62], [-0.9, 7.06, 6.63], [-2.7, 8.66, 6.94], [-0.9, 6.47, 8.97], [-2.7, 4.87, 9.27], [-0.9, 8.24, 11.99], [-2.7, 6.64, 12.29], [-0.9, 4.44, 14.36], [-2.7, 6.03, 14.65], [-0.9, 7.19, 17.25], [-2.7, 8.79, 17.55], [-0.9, 6.58, 19.61], [-2.7, 4.99, 19.91], [-0.9, 8.24, 22.51], [-2.7, 6.64, 22.8], [-0.9, 4.44, 24.87], [-2.7, 6.03, 25.17], [-0.91, 7.14, 28.19], [-2.68, 8.72, 27.98], [-0.94, 6.8, 30.63], [-2.75, 5.2, 30.79], [-8.11, 2.65, 6.63], [-9.9, 4.25, 6.94], [-8.1, 2.06, 8.97], [-9.9, 0.46, 9.27], [-8.1, 3.83, 11.99], [-9.91, 2.24, 12.29], [-8.1, 0.03, 14.36], [-9.91, 1.63, 14.65], [-8.1, 2.78, 17.25], [-9.91, 4.38, 17.55], [-8.1, 2.17, 19.61], [-9.91, 0.58, 19.91], [-8.1, 3.83, 22.51], [-9.91, 2.24, 22.8], [-8.1, 0.03, 24.87], [-9.91, 1.63, 25.17], [-8.19, 2.86, 27.78], [-9.95, 4.36, 28.11], [-8.08, 2.28, 30.19], [-9.94, 1.01, 30.57], [-8.11, 7.06, 6.63], [-9.9, 8.66, 6.94], [-8.1, 6.47, 8.97], [-9.9, 4.87, 9.27], [-8.1, 8.24, 11.99], [-9.91, 6.64, 12.29], [-8.1, 4.44, 14.36], [-9.91, 6.03, 14.65], [-8.1, 7.19, 17.25], [-9.91, 8.79, 17.55], [-8.1, 6.58, 19.61], [-9.91, 4.99, 19.91], [-8.1, 8.24, 22.51], [-9.91, 6.64, 22.8], [-8.1, 4.44, 24.87], [-9.91, 6.03, 25.17], [-8.14, 7.22, 27.96], [-9.94, 8.82, 28.47], [-8.02, 6.68, 30.24], [-9.76, 5.18, 31.07], [-1.49, 0.36, 50.97], [-1.5, 6.09, 50.97], [-1.07, 3.23, 50.5], [-10.72, 7.63, 49.92], [-2.2, 4.74, 49.93], [-2.2, 1.71, 49.93], [-3.49, 3.23, 49.68], [-3.57, 5.87, 48.92], [-3.57, 0.58, 48.92], [-1.31, 4.85, 48.17], [-1.31, 1.61, 48.17], [-1.39, 7.64, 47.92], [-10.47, 3.23, 47.35], [-2.5, 0.32, 47.24], [-2.5, 6.13, 47.24], [-3.63, 7.64, 46.6], [-3.6, 1.59, 46.2], [-3.6, 4.87, 46.2], [-1.36, 0.47, 45.59], [-1.36, 5.99, 45.59], [-1.36, 3.23, 45.22], [-10.58, 7.64, 44.56], [-2.48, 4.72, 44.56], [-2.48, 1.73, 44.56], [-3.6, 3.23, 43.89], [-3.6, 5.99, 43.52], [-3.6, 0.46, 43.52], [-1.36, 4.88, 42.9], [-1.36, 1.58, 42.9], [-1.36, 7.64, 42.54], [-10.58, 3.23, 41.88], [-2.48, 0.31, 41.87], [-2.48, 6.14, 41.87], [-3.6, 7.64, 41.21], [-3.6, 1.58, 40.84], [-3.6, 4.87, 40.84], [-1.36, 0.47, 40.22], [-1.36, 5.99, 40.22], [-1.36, 3.23, 39.86], [-10.58, 7.64, 39.19], [-2.48, 4.72, 39.19], [-2.48, 1.73, 39.19], [-3.6, 3.23, 38.52], [-3.51, 6.06, 38.14], [-3.53, 0.42, 38.13], [-1.33, 4.81, 37.52], [-1.32, 1.6, 37.55], [-1.22, 7.64, 37.11], [-10.49, 3.08, 36.47], [-2.39, 0.32, 36.52], [-2.36, 6.14, 36.52], [-3.44, 7.64, 35.76], [-3.53, 1.61, 35.51], [-3.58, 4.89, 35.54], [-1.24, 0.61, 34.88], [-1.3, 5.92, 34.82], [-1.27, 3.27, 34.16], [-10.5, 7.71, 33.91], [-2.58, 4.74, 33.88], [-2.51, 1.76, 33.85], [-3.64, 3.23, 33.2], [-3.29, 6.05, 32.73], [-3.16, 0.41, 32.7], [-6.9, 0.36, 50.97], [-6.91, 6.09, 50.97], [-6.47, 3.23, 50.5], [-5.32, 7.63, 49.92], [-7.6, 4.74, 49.93], [-7.6, 1.71, 49.93], [-8.89, 3.23, 49.68], [-8.98, 5.87, 48.92], [-8.97, 0.58, 48.92], [-6.71, 4.85, 48.17], [-6.72, 1.61, 48.17], [-6.8, 7.64, 47.92], [-5.07, 3.23, 47.35], [-7.9, 0.32, 47.24], [-7.9, 6.13, 47.24], [-9.03, 7.64, 46.6], [-9.01, 1.59, 46.2], [-9.01, 4.87, 46.2], [-6.76, 0.47, 45.59], [-6.76, 5.99, 45.59], [-6.76, 3.23, 45.22], [-5.18, 7.64, 44.56], [-7.88, 4.72, 44.56], [-7.88, 1.73, 44.56], [-9.0, 3.23, 43.89], [-9.0, 5.99, 43.52], [-9.0, 0.46, 43.52], [-6.76, 4.88, 42.9], [-6.76, 1.58, 42.9], [-6.76, 7.64, 42.54], [-5.18, 3.23, 41.88], [-7.88, 0.31, 41.87], [-7.88, 6.14, 41.87], [-9.0, 7.64, 41.21], [-9.0, 1.58, 40.84], [-9.0, 4.87, 40.84], [-6.76, 0.47, 40.22], [-6.76, 5.99, 40.22], [-6.76, 3.23, 39.86], [-5.18, 7.64, 39.19], [-7.88, 4.72, 39.19], [-7.88, 1.73, 39.19], [-9.0, 3.23, 38.52], [-8.94, 6.05, 38.16], [-8.95, 0.49, 38.04], [-6.75, 4.86, 37.51], [-6.72, 1.63, 37.55], [-6.67, 7.65, 37.15], [-5.22, 3.2, 36.45], [-7.74, 0.36, 36.42], [-7.82, 6.18, 36.52], [-8.87, 7.66, 35.77], [-8.86, 1.52, 35.26], [-9.01, 4.86, 35.6], [-6.48, 0.52, 34.92], [-6.82, 6.0, 34.73], [-6.72, 3.3, 34.26], [-4.99, 7.65, 33.87], [-8.08, 4.68, 33.9], [-7.73, 1.65, 33.54], [-9.04, 3.22, 33.11], [-9.05, 5.95, 32.81], [-9.79, 0.28, 32.1]], "relaxed_positions_A": [[-4.5, 2.65, 6.63], [-6.3, 4.25, 6.94], [-4.5, 2.06, 8.97], [-6.3, 0.46, 9.27], [-4.5, 3.83, 11.99], [-6.3, 2.24, 12.29], [-4.5, 0.03, 14.36], [-6.3, 1.63, 14.65], [-4.5, 2.78, 17.25], [-6.3, 4.38, 17.55], [-4.5, 2.17, 19.61], [-6.3, 0.58, 19.91], [-4.5, 3.83, 22.51], [-6.3, 2.24, 22.8], [-4.5, 0.03, 24.87], [-6.3, 1.63, 25.17], [-4.44, 2.82, 27.88], [-6.3, 4.38, 28.18], [-4.49, 2.17, 30.2], [-6.25, 0.58, 30.41], [-4.5, 7.06, 6.63], [-6.3, 8.66, 6.94], [-4.5, 6.47, 8.97], [-6.3, 4.87, 9.27], [-4.5, 8.24, 11.99], [-6.3, 6.64, 12.29], [-4.5, 4.44, 14.36], [-6.3, 6.03, 14.65], [-4.5, 7.19, 17.25], [-6.3, 8.79, 17.55], [-4.5, 6.58, 19.61], [-6.3, 4.99, 19.91], [-4.5, 8.24, 22.51], [-6.3, 6.64, 22.8], [-4.5, 4.44, 24.87], [-6.3, 6.03, 25.17], [-4.45, 7.18, 27.71], [-6.27, 8.8, 28.09], [-4.49, 6.61, 30.12], [-6.29, 5.07, 30.47], [-0.9, 2.65, 6.63], [-2.7, 4.25, 6.94], [-0.9, 2.06, 8.97], [-2.7, 0.46, 9.27], [-0.9, 3.83, 11.99], [-2.7, 2.24, 12.29], [-0.9, 0.03, 14.36], [-2.7, 1.63, 14.65], [-0.9, 2.78, 17.25], [-2.7, 4.38, 17.55], [-0.9, 2.17, 19.61], [-2.7, 0.58, 19.91], [-0.9, 3.83, 22.51], [-2.7, 2.24, 22.8], [-0.9, 0.03, 24.87], [-2.7, 1.63, 25.17], [-0.87, 2.85, 27.87], [-2.64, 4.45, 28.2], [-0.98, 2.22, 30.39], [-2.78, 0.4, 30.55], [-0.9, 7.06, 6.63], [-2.7, 8.66, 6.94], [-0.9, 6.47, 8.97], [-2.7, 4.87, 9.27], [-0.9, 8.24, 11.99], [-2.7, 6.64, 12.29], [-0.9, 4.44, 14.36], [-2.7, 6.03, 14.65], [-0.9, 7.19, 17.25], [-2.7, 8.79, 17.55], [-0.9, 6.58, 19.61], [-2.7, 4.99, 19.91], [-0.9, 8.24, 22.51], [-2.7, 6.64, 22.8], [-0.9, 4.44, 24.87], [-2.7, 6.03, 25.17], [-0.88, 7.15, 28.04], [-2.66, 8.72, 27.92], [-0.88, 6.71, 30.48], [-2.67, 5.13, 30.58], [-8.11, 2.65, 6.63], [-9.9, 4.25, 6.94], [-8.1, 2.06, 8.97], [-9.9, 0.46, 9.27], [-8.1, 3.83, 11.99], [-9.91, 2.24, 12.29], [-8.1, 0.03, 14.36], [-9.91, 1.63, 14.65], [-8.1, 2.78, 17.25], [-9.91, 4.38, 17.55], [-8.1, 2.17, 19.61], [-9.91, 0.58, 19.91], [-8.1, 3.83, 22.51], [-9.91, 2.24, 22.8], [-8.1, 0.03, 24.87], [-9.91, 1.63, 25.17], [-8.16, 2.85, 27.72], [-9.9, 4.37, 28.09], [-8.04, 2.24, 30.15], [-9.92, 0.98, 30.47], [-8.11, 7.06, 6.63], [-9.9, 8.66, 6.94], [-8.1, 6.47, 8.97], [-9.9, 4.87, 9.27], [-8.1, 8.24, 11.99], [-9.91, 6.64, 12.29], [-8.1, 4.44, 14.36], [-9.91, 6.03, 14.65], [-8.1, 7.19, 17.25], [-9.91, 8.79, 17.55], [-8.1, 6.58, 19.61], [-9.91, 4.99, 19.91], [-8.1, 8.24, 22.51], [-9.91, 6.64, 22.8], [-8.1, 4.44, 24.87], [-9.91, 6.03, 25.17], [-8.09, 7.23, 27.85], [-9.91, 8.82, 28.38], [-8.0, 6.7, 30.15], [-9.73, 5.17, 30.92], [-1.49, 0.38, 50.85], [-1.5, 6.11, 50.85], [-1.06, 3.25, 50.38], [-10.72, 7.65, 49.79], [-2.19, 4.76, 49.81], [-2.19, 1.73, 49.81], [-3.48, 3.24, 49.56], [-3.57, 5.89, 48.79], [-3.57, 0.6, 48.8], [-1.31, 4.87, 48.05], [-1.31, 1.63, 48.05], [-1.39, 7.66, 47.8], [-10.47, 3.25, 47.22], [-2.5, 0.34, 47.12], [-2.5, 6.15, 47.12], [-3.62, 7.66, 46.48], [-3.6, 1.61, 46.08], [-3.6, 4.89, 46.08], [-1.35, 0.49, 45.47], [-1.35, 6.01, 45.46], [-1.35, 3.25, 45.1], [-10.58, 7.66, 44.44], [-2.47, 4.74, 44.43], [-2.47, 1.75, 44.43], [-3.59, 3.25, 43.77], [-3.6, 6.01, 43.4], [-3.59, 0.48, 43.4], [-1.35, 4.89, 42.78], [-1.35, 1.6, 42.78], [-1.35, 7.66, 42.42], [-10.58, 3.25, 41.75], [-2.47, 0.33, 41.75], [-2.47, 6.16, 41.75], [-3.59, 7.66, 41.09], [-3.6, 1.6, 40.72], [-3.59, 4.89, 40.72], [-1.35, 0.49, 40.1], [-1.35, 6.01, 40.1], [-1.35, 3.25, 39.73], [-10.58, 7.66, 39.07], [-2.47, 4.74, 39.07], [-2.47, 1.75, 39.07], [-3.59, 3.25, 38.4], [-3.49, 6.08, 38.04], [-3.51, 0.42, 38.05], [-1.31, 4.84, 37.42], [-1.32, 1.6, 37.44], [-1.22, 7.64, 36.98], [-10.55, 3.12, 36.27], [-2.38, 0.32, 36.41], [-2.36, 6.13, 36.39], [-3.46, 7.65, 35.69], [-3.56, 1.59, 35.45], [-3.55, 4.85, 35.47], [-1.27, 0.67, 34.78], [-1.32, 5.91, 34.7], [-1.34, 3.31, 33.99], [-10.54, 7.71, 33.81], [-2.68, 4.79, 33.71], [-2.58, 1.81, 33.77], [-3.8, 3.24, 33.23], [-3.48, 6.19, 32.8], [-3.18, 0.46, 32.62], [-6.89, 0.38, 50.85], [-6.9, 6.11, 50.85], [-6.47, 3.25, 50.38], [-5.31, 7.65, 49.79], [-7.6, 4.76, 49.81], [-7.59, 1.73, 49.81], [-8.88, 3.24, 49.56], [-8.97, 5.89, 48.79], [-8.97, 0.6, 48.8], [-6.71, 4.87, 48.05], [-6.71, 1.63, 48.05], [-6.79, 7.66, 47.8], [-5.06, 3.25, 47.22], [-7.9, 0.34, 47.12], [-7.9, 6.15, 47.12], [-9.03, 7.66, 46.48], [-9.0, 1.61, 46.08], [-9.0, 4.89, 46.08], [-6.75, 0.49, 45.47], [-6.76, 6.01, 45.46], [-6.76, 3.25, 45.1], [-5.18, 7.66, 44.44], [-7.88, 4.74, 44.43], [-7.88, 1.75, 44.43], [-9.0, 3.25, 43.77], [-9.0, 6.01, 43.4], [-9.0, 0.48, 43.4], [-6.75, 4.89, 42.78], [-6.76, 1.6, 42.78], [-6.76, 7.66, 42.42], [-5.18, 3.25, 41.75], [-7.88, 0.33, 41.75], [-7.88, 6.16, 41.75], [-9.0, 7.66, 41.09], [-9.0, 1.6, 40.72], [-9.0, 4.89, 40.72], [-6.75, 0.49, 40.1], [-6.76, 6.01, 40.1], [-6.76, 3.25, 39.73], [-5.18, 7.66, 39.07], [-7.88, 4.74, 39.07], [-7.88, 1.75, 39.07], [-9.0, 3.25, 38.4], [-8.93, 6.07, 38.06], [-8.94, 0.49, 37.97], [-6.74, 4.88, 37.41], [-6.72, 1.64, 37.46], [-6.68, 7.66, 37.04], [-5.26, 3.21, 36.25], [-7.75, 0.38, 36.34], [-7.82, 6.19, 36.41], [-8.89, 7.68, 35.68], [-8.89, 1.54, 35.22], [-9.01, 4.88, 35.5], [-6.5, 0.61, 34.86], [-6.83, 6.0, 34.64], [-6.76, 3.32, 34.11], [-5.05, 7.73, 33.79], [-8.1, 4.71, 33.78], [-7.82, 1.69, 33.47], [-9.14, 3.23, 33.11], [-9.08, 5.97, 32.72], [-9.84, 0.22, 31.98]], "largest_force_eV_per_A": 0.191}, "notes_on_the_results": {"warnings": ["The crystals have begun to react or mix, and the values include that. These atoms have lost at least half of their shortest bonds to their own crystal, and are bonded to the other: 1 O of SrSb₂O₆ (from Sb to Ge)."]}, "run_times": ["structure search with the learned potential PET-MAD and D3 (246 atoms): 744 s on 16 vCPUs (AMD EPYC).", "r²SCAN+rVV10 potentials and edges of a bulk crystal in our DFT code, 2 runs (8 to 9 atoms): 5 to 6 s each on 16 vCPUs (AMD EPYC, Intel Xeon).", "HSE06 band edges of a bulk crystal in our DFT code, 2 runs (8 to 9 atoms): 6 to 9 s each on 16 vCPUs (AMD EPYC).", "r²SCAN+rVV10 relaxation of a slab in our DFT code, 3 runs (120 to 246 atoms): 135 to 3,368 s each on 16 vCPUs (Intel Xeon).", "r²SCAN+rVV10 single point of a slab in our DFT code (246 atoms): 650 s on 60 vCPUs (Intel Xeon).", "r²SCAN+rVV10 single point of a slab in our DFT code, 2 runs (120 to 126 atoms): 109 to 149 s each on 16 vCPUs (Intel Xeon)."]}